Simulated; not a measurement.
{"formula": "Sr2AgAu3", "space_group": "Cm", "property": "Bader charges", "method": {"name": "r²SCAN, with Bader's analysis of the density", "program": "our DFT code", "known_error": "In our tests on over 100 crystals, our DFT code's and VASP's mean charges of an element differed by 0.01 e in the median, and by about 0.3 e at most, in perchlorates, where our DFT code's match a calculation with all the electrons."}, "notes": ["Sites are numbered by element in the order of the structure's list, and are given only where an element's atoms differ by 0.05 e or more.", "A Bader charge is not an oxidation state: in a salt it's usually smaller, and in an alloy it also counts how the atoms share the space.", "Our own script averages the atoms' charges, and gives any maximum of the density on a bond between two like atoms of a non-metal or metalloid to those atoms.", "Electrons between the atoms, as in an electride, count as an atom's unless the density has a maximum there.", "The values leave out spin–orbit coupling."], "caution": "The crystal's structure or ground state is in some doubt; see the notes after the results.", "structure": {"cell": {"a": 11.151, "b": 4.762, "c": 7.575, "beta": 132.24}, "sites": [["Sr", "2a", 0, 0, 0], ["Sr", "2a", 0.0789, 0, 0.5811], ["Ag", "2a", 0.374, 0, 0.1838], ["Au", "2a", 0.3752, 0, 0.5826], ["Au", "2a", 0.6966, 0, 0.4047], ["Au", "2a", 0.7052, 0, 0.9969]], "relaxed_in": "r²SCAN", "starting_structure": "a guess, made by putting other elements into another crystal's structure, and relaxing or resizing it with learned potentials"}, "values": {"mean_charges_e": {"Sr": 1.43, "Ag": -0.37, "Au": -0.83}, "charges_of_unlike_sites_e": {"Au1": -0.8, "Au2": -0.81, "Au3": -0.88}, "mean_basin_volumes_Å3": {"Sr": 19.1, "Ag": 24.3, "Au": 28.8}}, "ground_state": {"method": "r²SCAN", "program": "our DFT code", "energy_above_hull_meV_per_atom": 0, "magnetic_order": "none"}, "notes_on_the_results": {"notes": ["The remaining notes are on the crystal's structure and ground state.", "Learned potentials relaxed some other structures of this formula and put them higher, and DFT didn't calculate them, so one may still be lower."]}, "run_times": {"this_property": ["Our DFT code, r²SCAN single point with Bader charges (6 atoms, 576 k-points): 43 s on 4 vCPUs (AMD EPYC)."]}}